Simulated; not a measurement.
{"series": "Selective deposition: W(CO)₆ [hexacarbonyltungsten] on a layer of each inhibitor on bare TiN(100)", "what_changes": "the inhibitor", "about": "These values are gathered from the members' own records, and the series may have further members that aren't given here. A pair of members is compared in the methods that have both. The methods disagree on it if two put it in opposite orders, each by more than any stated margin, and it's otherwise too close to tell if one is within that margin. Signs are counted likewise. A percentage is null where the mean size is within the margin. Agreement between methods doesn't show that they're right.", "quantities": [{"quantity": "the whole precursor's adsorption energy on the full layer, in eV", "methods_and_checks": ["Plane-wave PAW DFT on slabs in the DFT code. Learned potentials proposed the structures, r²SCAN+rVV10 converged them, and any other method is a single point on those. Energies have no zero-point terms. Each member has the fastest of its searched reactions, by transition-state theory at 250 °C and 10 Pa, so the sort can change along the series. A product can fall back until its by-product leaves, or until a further step uses it up, which is assumed to take a second. An H atom that splits off an arriving molecule on a metal is assumed not to return. The layer is one packing in a small periodic cell, on an ideal slab, and a missing molecule repeats in every cell. A real layer has a range of gaps, and boundaries and dirt, and can spread aside to make room. A co-reactant can also change it, as by hydrolysing a silane's remaining ligands. So these numbers don't say whether a real film grows. No barrier in a layer has been checked against a measurement. Forty cases on layers were searched again, from another seed and with twice the effort. In r²SCAN+rVV10, 76 bound states moved by 0.06 eV on average (5% of the binding), and three were lower by 0.2 to 0.9 eV. 126 reactions' tops moved by 0.15 eV (13% of their mean distance from the gas's level): 12 were lower by 0.2 to 1.3 eV, and 14 higher by 0.2 to 1.0. So the fastest rate at 250 °C moved over a hundredfold on 17 of 75 faces. Both searches share their potentials and their rules for sites, and can miss the same path. These are calculated steps on ideal slabs, and no forecast of whether or where a film grows, even where the methods agree. A rule that we built on such steps called 22 of 50 published cases of selective deposition rightly (44%), where always saying “no selectivity” gets 25."], "members": [{"member": "aniline", "r²SCAN+rVV10": -0.32, "rev-vdW-DF2": -0.24, "optB88-vdW": -0.42}]}, {"quantity": "the energy of the fastest reaction's top on the full layer, from the reactants, in eV", "methods_and_checks": ["Plane-wave PAW DFT on slabs in the DFT code. Learned potentials proposed the structures, r²SCAN+rVV10 converged them, and any other method is a single point on those. Energies have no zero-point terms. Each member has the fastest of its searched reactions, by transition-state theory at 250 °C and 10 Pa, so the sort can change along the series. A product can fall back until its by-product leaves, or until a further step uses it up, which is assumed to take a second. An H atom that splits off an arriving molecule on a metal is assumed not to return. The layer is one packing in a small periodic cell, on an ideal slab, and a missing molecule repeats in every cell. A real layer has a range of gaps, and boundaries and dirt, and can spread aside to make room. A co-reactant can also change it, as by hydrolysing a silane's remaining ligands. So these numbers don't say whether a real film grows. No barrier in a layer has been checked against a measurement. Forty cases on layers were searched again, from another seed and with twice the effort. In r²SCAN+rVV10, 76 bound states moved by 0.06 eV on average (5% of the binding), and three were lower by 0.2 to 0.9 eV. 126 reactions' tops moved by 0.15 eV (13% of their mean distance from the gas's level): 12 were lower by 0.2 to 1.3 eV, and 14 higher by 0.2 to 1.0. So the fastest rate at 250 °C moved over a hundredfold on 17 of 75 faces. Both searches share their potentials and their rules for sites, and can miss the same path. These are calculated steps on ideal slabs, and no forecast of whether or where a film grows, even where the methods agree. A rule that we built on such steps called 22 of 50 published cases of selective deposition rightly (44%), where always saying “no selectivity” gets 25."], "members": [{"member": "aniline", "note": "W(CO)₆ → W(CO)₅* + CO*.", "r²SCAN+rVV10": 2.06, "rev-vdW-DF2": 2.18, "optB88-vdW": 1.87}]}, {"quantity": "the whole precursor's adsorption energy on the layer with one molecule missing, in eV", "methods_and_checks": ["Plane-wave PAW DFT on slabs in the DFT code. Learned potentials proposed the structures, r²SCAN+rVV10 converged them, and any other method is a single point on those. Energies have no zero-point terms. Each member has the fastest of its searched reactions, by transition-state theory at 250 °C and 10 Pa, so the sort can change along the series. A product can fall back until its by-product leaves, or until a further step uses it up, which is assumed to take a second. An H atom that splits off an arriving molecule on a metal is assumed not to return. The layer is one packing in a small periodic cell, on an ideal slab, and a missing molecule repeats in every cell. A real layer has a range of gaps, and boundaries and dirt, and can spread aside to make room. A co-reactant can also change it, as by hydrolysing a silane's remaining ligands. So these numbers don't say whether a real film grows. No barrier in a layer has been checked against a measurement. Forty cases on layers were searched again, from another seed and with twice the effort. In r²SCAN+rVV10, 76 bound states moved by 0.06 eV on average (5% of the binding), and three were lower by 0.2 to 0.9 eV. 126 reactions' tops moved by 0.15 eV (13% of their mean distance from the gas's level): 12 were lower by 0.2 to 1.3 eV, and 14 higher by 0.2 to 1.0. So the fastest rate at 250 °C moved over a hundredfold on 17 of 75 faces. Both searches share their potentials and their rules for sites, and can miss the same path. These are calculated steps on ideal slabs, and no forecast of whether or where a film grows, even where the methods agree. A rule that we built on such steps called 22 of 50 published cases of selective deposition rightly (44%), where always saying “no selectivity” gets 25."], "members": [{"member": "aniline", "r²SCAN+rVV10": -0.64, "rev-vdW-DF2": -0.49, "optB88-vdW": -0.76}]}, {"quantity": "the energy of the fastest reaction's top on the layer with one molecule missing, from the reactants, in eV", "methods_and_checks": ["Plane-wave PAW DFT on slabs in the DFT code. Learned potentials proposed the structures, r²SCAN+rVV10 converged them, and any other method is a single point on those. Energies have no zero-point terms. Each member has the fastest of its searched reactions, by transition-state theory at 250 °C and 10 Pa, so the sort can change along the series. A product can fall back until its by-product leaves, or until a further step uses it up, which is assumed to take a second. An H atom that splits off an arriving molecule on a metal is assumed not to return. The layer is one packing in a small periodic cell, on an ideal slab, and a missing molecule repeats in every cell. A real layer has a range of gaps, and boundaries and dirt, and can spread aside to make room. A co-reactant can also change it, as by hydrolysing a silane's remaining ligands. So these numbers don't say whether a real film grows. No barrier in a layer has been checked against a measurement. Forty cases on layers were searched again, from another seed and with twice the effort. In r²SCAN+rVV10, 76 bound states moved by 0.06 eV on average (5% of the binding), and three were lower by 0.2 to 0.9 eV. 126 reactions' tops moved by 0.15 eV (13% of their mean distance from the gas's level): 12 were lower by 0.2 to 1.3 eV, and 14 higher by 0.2 to 1.0. So the fastest rate at 250 °C moved over a hundredfold on 17 of 75 faces. Both searches share their potentials and their rules for sites, and can miss the same path. These are calculated steps on ideal slabs, and no forecast of whether or where a film grows, even where the methods agree. A rule that we built on such steps called 22 of 50 published cases of selective deposition rightly (44%), where always saying “no selectivity” gets 25."], "members": [{"member": "aniline", "note": "[C₆H₆N]* + W(CO)₆ → [C₆H₆N]W(CO)₅* + CO, where the inhibitor's group is in square brackets.", "r²SCAN+rVV10": 1.38, "rev-vdW-DF2": 1.69, "optB88-vdW": 1.27}]}]}